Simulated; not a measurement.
{"formula": "Sr8RuIr3O16", "space_group": "I-4", "property": "Bader charges", "method": {"name": "r²SCAN, with Bader's analysis of the density", "program": "our DFT code", "known_error": "In our tests on over 100 crystals, our DFT code's and VASP's mean charges of an element differed by 0.01 e in the median, and by about 0.3 e at most, in perchlorates, where our DFT code's match a calculation with all the electrons."}, "notes": ["Sites are numbered by element in the order of the structure's list, and are given only where an element's atoms differ by 0.05 e or more.", "A Bader charge is not an oxidation state: in a salt it's usually smaller, and in an alloy it also counts how the atoms share the space.", "Our own script averages the atoms' charges, and gives any maximum of the density on a bond between two like atoms of a non-metal or metalloid to those atoms.", "Electrons between the atoms, as in an electride, count as an atom's unless the density has a maximum there.", "The values leave out spin–orbit coupling.", "The remaining notes are on the crystal's structure and ground state.", "Without a U, r²SCAN can turn an insulating oxide or halide with moments into a metal.", "The magnetic orders were compared without spin–orbit coupling, which is strong on Ru and Ir, and can change which is lowest.", "r²SCAN can give a metal moments that are too large, or that the real one lacks, and can choose the wrong order."], "caution": "The crystal's structure or ground state is in some doubt; see the notes after the results.", "structure": {"cell": {"a": 5.47, "c": 25.885}, "sites": [["Sr", "4e", 0, 0, 0.1755], ["Sr", "4e", 0, 0, 0.3247], ["Sr", "4f", 0, 0.5, 0.0744], ["Sr", "4f", 0, 0.5, 0.5744], ["Ru", "2a", 0, 0, 0], ["Ir", "2b", 0, 0, 0.5], ["Ir", "2c", 0, 0.5, 0.25], ["Ir", "2d", 0, 0.5, 0.75], ["O", "4e", 0, 0, 0.0794], ["O", "4e", 0, 0, 0.4195], ["O", "4f", 0, 0.5, 0.1702], ["O", "4f", 0, 0.5, 0.6703], ["O", "8g", 0.193, 0.193, 0.25], ["O", "8g", 0.2033, 0.2895, 0]], "relaxed_in": "r²SCAN", "starting_structure": "a guess, made by putting other elements into another crystal's structure, and relaxing or resizing it with learned potentials"}, "values": {"mean_charges_e": {"Sr": 1.6, "Ru": 1.92, "Ir": 1.68, "O": -1.23}, "charges_of_unlike_sites_e": {"Ir1": 1.62, "Ir2": 1.71, "Ir3": 1.71, "O1": -1.34, "O2": -1.34, "O3": -1.32, "O4": -1.32, "O5": -1.13, "O6": -1.14}, "mean_basin_volumes_Å3": {"Sr": 16.4, "Ru": 10.0, "Ir": 11.9, "O": 13.2}}, "ground_state": {"method": "r²SCAN", "program": "our DFT code", "energy_above_hull_meV_per_atom": 3, "magnetic_order": "antiferromagnetic", "kind_of_order_is_decided_in_this_method": false}, "notes_on_the_results": {"notes": ["The remaining notes are on the crystal's structure and ground state.", "The magnetic order is undecided, since the lowest states are too close to rank with confidence.", "In its magnetic order, a distortion shifts atoms by up to 0.01 Å, which is averaged out in the structure that is given.", "Spin–orbit coupling takes the ground state's density of states at the Fermi level from 0.04 to 0.19 per eV per atom."]}, "run_times": {"this_property": ["Our DFT code, r²SCAN single point with Bader charges (56 atoms, 196 k-points, spin-polarised): 6.8 min on 32 vCPUs (AMD EPYC)."]}}